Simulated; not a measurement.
{"series": "Reactions of WH3(O)F in the gas: exchange at W–F", "what_changes": "the other molecule", "about": "These values are gathered from the members' own records, and the series may have further members that aren't given here. A pair of members is compared in the methods that have both. The methods disagree on it if two put it in opposite orders, each by more than any stated margin, and it's otherwise too close to tell if one is within that margin. Signs are counted likewise. A percentage is null where the mean size is within the margin. Agreement between methods doesn't show that they're right.", "quantities": [{"quantity": "the reaction's enthalpy at 298 K, in kJ/mol", "methods_and_checks": ["Single points in def2-TZVPD in PySCF, on ωB97X-D3(BJ) structures (or in a few cases ωB97X-V's) that the learned potential OrbMol-v2 proposed, with harmonic thermal terms. Each is one reaction of free molecules in the gas, which was listed by rule, and the pair may react faster in another way. Against measurements on small molecules, ωB97M-V missed three of our five marks. Its reaction enthalpies are off by 7 kJ/mol on average (8%) in 27 cases with no transition metal, which passed, and by 20 (24%) in 14 with one, which missed. Its 16 rates of abstraction are off threefold on average, which passed. Its 12 other rates are off twentyfold, and their changes between like cases by 106%, which missed. The worst are its only two of transition metals: Ti(NMe2)4 with NH3 is ten million times too slow, for no known reason, and Fe(CO)4 with H2, which changes spin, 20,000 times too fast. Its 20 activation energies are off by 7 kJ/mol (42%), which missed. In that order CCSD(T), which lacks that Ti case, is off by 6%, 16%, elevenfold, eightfold and 21%. Four more cases have no calculated rate. Nearly all the rates are of silanes and germanes, and none is of Mo, W, Ru, Rh or Ir, nor of an exchange between centres, a silylation, an addition to an oxo or a transfer of O."], "members": [{"member": "WH3(O)F + AlH3 → WH4(O) + AlH2F", "note": "Its own record has doubts.", "ωB97M-V": 9.0, "PW6B95-D3(BJ)": 10.0, "PBE0-D3(BJ)": 12.1, "r²SCAN-D4": 15.3}, {"member": "WH3(O)F + BH3 → WH4(O) + BH2F", "ωB97M-V": 47.1, "PW6B95-D3(BJ)": 44.6, "PBE0-D3(BJ)": 45.8, "r²SCAN-D4": 54.2}, {"member": "WH3(O)F + H2 → WH4(O) + HF", "ωB97M-V": 185.6, "PW6B95-D3(BJ)": 188.0, "PBE0-D3(BJ)": 181.2, "r²SCAN-D4": 200.3}, {"member": "WH3(O)F + SiH4 → WH4(O) + SiH3F", "ωB97M-V": 72.9, "PW6B95-D3(BJ)": 75.0, "PBE0-D3(BJ)": 77.5, "r²SCAN-D4": 82.5}], "agreement": {"margin": 4.0, "all methods": {"on_each_member's_sign": {"agree": 4, "disagree": 0}, "on_each_pair's_order": {"agree": 6, "disagree": 0}}, "PW6B95-D3(BJ) against ωB97M-V": {"on_each_member's_sign": {"agree": 4, "disagree": 0}, "on_each_pair's_order": {"agree": 6, "disagree": 0}, "mean_difference": 0.75, "mean_absolute_difference_as_percent_of_the_mean_size": 2.5, "mean_absolute_difference_in_changes_between_members_as_percent_of_their_mean_size": 2.8}, "PBE0-D3(BJ) against ωB97M-V": {"on_each_member's_sign": {"agree": 4, "disagree": 0}, "on_each_pair's_order": {"agree": 6, "disagree": 0}, "mean_difference": 0.5, "mean_absolute_difference_as_percent_of_the_mean_size": 4.3, "mean_absolute_difference_in_changes_between_members_as_percent_of_their_mean_size": 5.7}, "r²SCAN-D4 against ωB97M-V": {"on_each_member's_sign": {"agree": 4, "disagree": 0}, "on_each_pair's_order": {"agree": 6, "disagree": 0}, "mean_difference": 9.43, "mean_absolute_difference_as_percent_of_the_mean_size": 12.0, "mean_absolute_difference_in_changes_between_members_as_percent_of_their_mean_size": 5.0}}}]}